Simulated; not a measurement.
{"material": "Pnma YScO₃(001) on Fd-3m Co₃O₄(110)", "family": "junctions of semiconductors and insulators", "design": {"substrate": "Co3O4", "film": "YScO3", "fit": 1}, "method": "One abrupt interface between two stoichiometric slabs in vacuum, at 0 K, with the film strained to the substrate. Indices are on the axes of each space group's standard setting. Each crystal was relaxed beforehand in r²SCAN+rVV10 in VASP. The learned potential PET-MAD ranked its faces and endings, and with D3 chose the arrangement, and but for magnetic metals and some other magnets set the film's thinning and inner displacements and each slab's far face, which DFT holds as they are. r²SCAN+rVV10 in our DFT code (PAW, 480 eV, dipole correction) relaxed up to 6 Å on each side of the interface, and the same atoms of each slab alone, for up to three pairs of endings. The values are those of the pair with the highest work of separation less the cost of its two cuts, which is the potential's less what the bare slabs gain in DFT. Band edges are those of the unstrained bulk crystals in HSE06, plus any spin–orbit shift from r²SCAN in VASP, lined up by the atoms' potentials in each slab's middle, and followed to the interface along any field there.", "check_against_measurements": {"summary": "The valence offsets were compared with published measurements on 103 pairs, whatever face was measured, and the conduction offsets on 40, many of them derived from measured gaps. They were 0.91 and 0.93 eV off (root mean square). Half of the valence offsets were within 0.38 eV, but 19 missed by over 1 eV, and the worst by 3.9 eV. Sorted afterwards, those with a face that is said to be made neutral by a partly filled plane, or with a warning of a field, did no better than predicting no change, and those with a gap of over 6 eV were about 1.2 eV off. The work and the dipole are unchecked. About a fifth of the library was added after this comparison: most of its magnets, ordered alloys and semimetals, every crystal of over 24 atoms, and those with Pr, Nd or a noble gas.", "properties": {"valence offset": {"bar": "missed, with a mean error in a change of 0.92 eV, against a bar of 0.35 and 1.76 for predicting no change", "least_change_taken_as_resolved": "0.95 eV"}, "conduction offset": {"bar": "missed, with a mean error in a change of 0.70 eV, against a bar of 0.35 and 1.42 for predicting no change", "least_change_taken_as_resolved": "0.95 eV"}}}, "known_limit": "Our DFT code often warns that a k-mesh, which is shifted off Γ, lacks the crystal's symmetry. For 107 bulk crystals with that warning, the HSE06 gaps were within 0.1 eV of VASP's. Its effect on the slabs is untested.", "warnings": ["HSE06 can miss a magnet's gap by over 1 eV. It makes those of iron(III)'s and chromium(III)'s oxides too wide, and those of manganese(II)'s compounds too narrow.", "Nothing tests how far the two crystals would react in time, or whether this interface could be grown. Other faces, endings or oxygen contents can give very different values."], "caution": "Some of these results are doubtful; see the notes after them.", "substrate": {"formula": "Co3O4", "space_group": "Fd-3m", "lattice_lengths_A": [8.024, 8.024, 8.024], "face": "(110)", "cells_in_the_ending": 1, "outer_planes_before_relaxing": "CoO₂, Co₄O₄ at 1.6 Å, Co₂O₄ at 3.0 Å (the cut goes through a plane of Co₂O₄, and leaves it partly filled, with CoO₂)", "on_the_relaxed_bare_face": "each element's outermost atom lies at a depth of 0.0 Å for O and 0.2 Å for Co", "space_group_note": "The group is that without the spins. The cell was relaxed in a magnetic order of lower symmetry.", "hse06_gap_eV": 3.2, "r2scan_rvv10_gap_without_spin_orbit_coupling_eV": 1.04, "spin_orbit_coupling_included": false, "bare_ionisation_energy_eV": 7.04, "bare_electron_affinity_eV": 3.84}, "film": {"formula": "YScO3", "space_group": "Pnma", "lattice_lengths_A": [5.715, 7.888, 5.417], "face": "(001)", "cells_in_the_ending": 1, "outer_planes_before_relaxing": "O₂, O at 0.3 Å, Y₂Sc₂ at 1.0 Å, O at 1.7 Å", "on_the_relaxed_bare_face": "each element's outermost atom lies at a depth of 0.0 Å for O, 0.7 Å for Y and 0.8 Å for Sc", "note": "The lattice lengths are the unstrained crystal's, and the bare levels the strained film's.", "hse06_gap_eV": 6.3, "r2scan_rvv10_gap_without_spin_orbit_coupling_eV": 5.03, "spin_orbit_coupling_included": true, "bare_ionisation_energy_eV": 6.72, "bare_electron_affinity_eV": 0.42}, "fit": "1 cell of YScO₃(001) on 1 of Co₃O₄(110), with [100] along [1-10], in 45.5 Å² and 182 atoms; the film is strained by +1.7% and −0.7% in the plane and −0.3% along its normal", "values": {"valence_offset_eV": -1.0, "conduction_offset_eV": 2.11, "work_of_separation_J_per_m2": 2.72, "shortest_distance_across_A": 1.83, "interface_dipole_eV": -1.31, "alignment": "straddling (type I), with the lower conduction edge in Co₃O₄ and the higher valence edge in Co₃O₄"}, "standard_errors": {}, "definitions": {"valence_offset_eV": "The film's valence edge less the substrate's.", "conduction_offset_eV": "The film's conduction edge less the substrate's.", "work_of_separation_J_per_m2": "The energy to part the interface into two relaxed slabs, with the film still strained.", "shortest_distance_across_A": "The shortest distance between an atom of the substrate and one of the film.", "interface_dipole_eV": "How far joining raises the film's levels against the substrate's, from where a common vacuum level puts them."}, "search": ["the learned potential PET-MAD, with D3's dispersion, relaxed 32 placings, and has a work of separation of 2.21 J/m² for this one", "Co₃O₄ ends, before relaxing and in one cell of its face, in CoO₂, Co₄O₄ at 1.6 Å, Co₂O₄ at 3.0 Å (the cut goes through a plane of Co₂O₄, and leaves it partly filled, with CoO₂)", "YScO₃ ends, before relaxing and in one cell of its face, in O₂, O at 0.3 Å, Y₂Sc₂ at 1.0 Å, O at 1.7 Å", "the potential has no spin, and was given Ni in place of Co", "in the search, magnetic Co₃O₄ kept its bulk's structure throughout"], "other_endings": [], "bonding": "shortest distance across 1.83 Å (O–Co, the film's atom first); contacts within 1.17 times their covalent radii and 0.7 Å of both atoms' shortest: O–Co 8.8 per nm² at 1.83–2.07 Å, Sc–O 4.4 per nm² at 2.01–2.03 Å, Y–O 4.4 per nm² at 2.37–2.48 Å", "magnetism": ["bulk Co₃O₄ is antiferromagnetic, with 2.5 µB on Co, which came lowest from 2 collinear starts in VASP's r²SCAN before it was relaxed, by 16 meV for each magnetic atom; longer and non-collinear orders weren't tried, and the real crystal's may differ", "in our DFT code's spheres, which differ from VASP's, its magnetic atoms nearest the interface have 2.2 to 2.4 µB on Co, against 2.2 to 2.3 µB on Co at the bare face; inside the slab they have 2.3 µB on Co", "Co₃O₄'s cells are counted as magnetic ones, and its slab's moments needn't cancel", "with spins started as in the bulk, the joined cell has 6.0 µB, and its parts 4.0"], "moments_of_the_structures_atoms_bohr_magnetons": [0.51, 2.57, 0.15, 2.6, -2.31, -0.2, -0.2, 0.06, 0.22, 0.06, 0.22, -0.09, 0.08, 0.1, -0.01, 0.07, -0.05, 2.33, -2.32, 0.0, 0.0, -0.05, 0.05, -0.05, 0.05, -0.05, 0.05, 0.0, -0.0, 0.05, -0.05, 2.33, -2.33, 0.0, 0.0, -0.05, 0.05, -0.05, 0.05, -0.05, 0.05, 0.0, 0.0, 0.05, -0.05, 2.33, -2.33, 0.0, 0.0, -0.05, 0.05, -0.05, 0.05, -0.05, 0.05, -0.0, 0.0, 0.05, -0.05, 2.33, -2.33, 0.0, 0.0, -0.05, 0.05, -0.05, 0.05, -0.05, 0.05, 0.0, 0.0, 0.05, -0.05, 2.33, -2.33, 0.0, 0.0, -0.05, 0.05, -0.05, 0.05, -0.05, 0.05, -0.0, 0.0, 0.05, -0.05, 2.33, -2.32, -0.0, 0.0, -0.05, 0.05, -0.05, 0.05, -0.05, 0.04, 0.06, 0.01, 0.06, -0.04, 2.22, -2.35, 0.01, 0.0, -0.02, 0.07, 0.1, 0.09, -0.03, 1.46, 0.06, -0.0, 0.0, 0.0, 0.0, 0.0, 0.0, -0.0, -0.0, 0.0, -0.0, 0.0, -0.0, -0.0, 0.0, 0.0, -0.0, 0.0, 0.0, 0.0, -0.0, -0.0, -0.0, -0.0, -0.0, -0.0, -0.0, 0.0, -0.0, 0.0, 0.0, 0.0, -0.0, 0.0, 0.0, -0.0, 0.0, 0.0, 0.0, 0.0, 0.0, 0.0, 0.0, 0.0, 0.0, 0.0, -0.0, 0.0, 0.0, 0.0, 0.0, 0.0, 0.0, 0.0, -0.0, 0.0, -0.0, 0.0, -0.0, 0.0, -0.0, 0.0, 0.01, -0.0, 0.01, 0.0, -0.0, -0.0, 0.04, -0.02, -0.05], "structure": {"cell_A": [[5.674, 0.0, 0.0], [0.0, 8.024, 0.0], [0.0, 0.0, 56.0]], "symbols": "O Co O Co Co Co Co O O O O O O Co Co O O Co Co Co Co O O O O O O Co Co O O Co Co Co Co O O O O O O Co Co O O Co Co Co Co O O O O O O Co Co O O Co Co Co Co O O O O O O Co Co O O Co Co Co Co O O O O O O Co Co O O Co Co Co Co O O O O O O Co Co O O Co Co Co Co O O O O O Co O O O O Y Sc Sc Y O O O O O O Y Sc Sc Y O O O O O O Y Sc Sc Y O O O O O O Y Sc Sc Y O O O O O O Y Sc Sc Y O O O O O O Y Sc Sc Y O O O O O O Y Sc Sc Y O O O", "substrate_atoms": 112, "positions_from_the_learned_potential_A": [[0.0, 0.9, 7.31], [0.0, 7.02, 7.46], [0.0, 5.12, 7.6], [0.0, 2.01, 8.87], [2.84, 0.0, 8.87], [4.26, 5.01, 8.87], [1.42, 5.01, 8.87], [1.27, 6.92, 8.87], [1.56, 3.11, 8.87], [4.4, 6.92, 8.87], [4.11, 3.11, 8.87], [0.0, 5.12, 10.15], [2.84, 4.91, 10.15], [2.84, 3.01, 10.29], [0.0, 7.02, 10.29], [0.0, 0.9, 10.44], [2.84, 1.11, 10.44], [2.84, 6.02, 11.71], [0.0, 4.01, 11.71], [1.42, 1.0, 11.71], [4.26, 1.0, 11.71], [4.11, 2.91, 11.71], [4.4, 7.12, 11.71], [1.56, 2.91, 11.71], [1.27, 7.12, 11.71], [2.84, 1.11, 12.98], [0.0, 0.9, 12.98], [5.67, 7.02, 13.13], [2.84, 3.01, 13.13], [2.84, 4.91, 13.28], [0.0, 5.12, 13.28], [0.0, 2.01, 14.55], [2.84, 0.0, 14.55], [4.26, 5.01, 14.55], [1.42, 5.01, 14.55], [1.27, 6.92, 14.55], [1.56, 3.11, 14.55], [4.4, 6.92, 14.55], [4.11, 3.11, 14.55], [5.67, 5.12, 15.82], [2.84, 4.91, 15.82], [2.84, 3.01, 15.97], [5.67, 7.02, 15.97], [0.0, 0.9, 16.11], [2.84, 1.11, 16.11], [2.84, 6.02, 17.39], [5.67, 4.01, 17.39], [1.42, 1.0, 17.39], [4.26, 1.0, 17.39], [4.11, 2.91, 17.39], [4.4, 7.12, 17.39], [1.56, 2.91, 17.39], [1.27, 7.12, 17.39], [2.84, 1.11, 18.66], [5.67, 0.9, 18.66], [0.0, 7.02, 18.8], [2.84, 3.01, 18.8], [2.84, 4.91, 18.95], [5.67, 5.12, 18.95], [5.67, 2.01, 20.22], [2.84, 0.0, 20.22], [4.26, 5.01, 20.22], [1.42, 5.01, 20.22], [1.27, 6.92, 20.22], [1.56, 3.11, 20.22], [4.4, 6.92, 20.22], [4.11, 3.11, 20.22], [0.0, 5.12, 21.49], [2.84, 4.91, 21.49], [2.84, 3.01, 21.64], [0.0, 7.02, 21.64], [5.67, 0.9, 21.79], [2.84, 1.11, 21.79], [2.84, 6.02, 23.06], [0.0, 4.01, 23.06], [1.42, 1.0, 23.06], [4.26, 1.0, 23.06], [4.11, 2.91, 23.06], [4.4, 7.12, 23.06], [1.56, 2.91, 23.06], [1.27, 7.12, 23.06], [2.84, 1.11, 24.33], [0.0, 0.9, 24.33], [0.0, 7.02, 24.48], [2.84, 3.01, 24.48], [2.84, 4.91, 24.62], [0.0, 5.12, 24.62], [0.0, 2.01, 25.9], [2.84, 0.0, 25.9], [4.26, 5.01, 25.9], [1.42, 5.01, 25.9], [1.27, 6.92, 25.9], [1.56, 3.11, 25.9], [4.4, 6.92, 25.9], [4.11, 3.11, 25.9], [0.0, 5.12, 27.17], [2.84, 4.91, 27.17], [2.84, 3.01, 27.31], [0.0, 7.02, 27.31], [0.0, 0.9, 27.46], [2.84, 1.11, 27.46], [2.84, 6.02, 28.73], [0.0, 4.01, 28.73], [1.42, 1.0, 28.73], [4.26, 1.0, 28.73], [4.11, 2.91, 28.73], [4.4, 7.12, 28.73], [1.56, 2.91, 28.73], [1.27, 7.12, 28.73], [2.84, 1.11, 30.01], [2.84, 3.01, 30.15], [2.84, 4.91, 30.3], [3.85, 1.06, 48.69], [3.85, 4.69, 48.69], [2.1, 6.89, 48.41], [4.81, 2.88, 47.97], [1.99, 4.93, 47.91], [1.99, 0.82, 47.91], [4.35, 6.89, 47.89], [1.42, 2.87, 47.63], [0.15, 0.3, 46.83], [0.14, 5.45, 46.84], [2.87, 0.4, 46.17], [2.87, 5.33, 46.17], [4.29, 2.87, 45.89], [1.43, 6.88, 45.39], [4.66, 4.9, 45.21], [4.66, 0.85, 45.21], [2.14, 2.88, 45.1], [4.95, 6.89, 44.52], [0.68, 1.47, 44.17], [0.68, 4.29, 44.17], [3.51, 1.42, 43.55], [3.51, 4.33, 43.55], [2.1, 6.89, 43.22], [4.97, 2.87, 42.64], [1.78, 4.88, 42.52], [1.78, 0.87, 42.52], [4.26, 6.89, 42.41], [1.46, 2.88, 41.83], [0.04, 0.32, 41.5], [0.04, 5.43, 41.5], [2.88, 0.32, 40.85], [2.88, 5.43, 40.85], [4.29, 2.87, 40.52], [1.42, 6.89, 39.94], [4.61, 4.88, 39.82], [4.61, 0.87, 39.82], [2.13, 2.87, 39.71], [4.93, 6.89, 39.13], [0.68, 1.42, 38.79], [0.68, 4.33, 38.79], [3.51, 1.42, 38.15], [3.51, 4.33, 38.15], [2.1, 6.89, 37.82], [4.97, 2.87, 37.24], [1.78, 4.88, 37.12], [1.78, 0.87, 37.12], [4.26, 6.89, 37.01], [1.46, 2.88, 36.43], [0.04, 0.32, 36.09], [0.04, 5.43, 36.09], [2.89, 0.28, 35.48], [2.89, 5.51, 35.51], [4.29, 2.85, 35.14], [1.41, 6.9, 34.56], [4.57, 4.9, 34.44], [4.58, 0.81, 34.39], [2.16, 2.84, 34.25], [5.0, 6.86, 33.56], [0.67, 1.33, 33.45], [0.63, 4.31, 33.52], [3.48, 1.43, 32.83], [3.45, 4.29, 32.9], [2.16, 6.91, 32.31], [5.02, 2.89, 31.97], [1.67, 4.96, 31.88], [1.71, 0.81, 31.78], [4.45, 6.77, 31.3], [1.59, 2.89, 31.48], [5.58, 0.76, 30.68], [5.57, 4.95, 30.79]], "relaxed_positions_A": [[0.0, 0.9, 7.31], [0.0, 7.02, 7.46], [0.0, 5.12, 7.6], [0.0, 2.01, 8.87], [2.84, 0.0, 8.87], [4.26, 5.01, 8.87], [1.42, 5.01, 8.87], [1.27, 6.92, 8.87], [1.56, 3.11, 8.87], [4.4, 6.92, 8.87], [4.11, 3.11, 8.87], [0.0, 5.12, 10.15], [2.84, 4.91, 10.15], [2.84, 3.01, 10.29], [0.0, 7.02, 10.29], [0.0, 0.9, 10.44], [2.84, 1.11, 10.44], [2.84, 6.02, 11.71], [0.0, 4.01, 11.71], [1.42, 1.0, 11.71], [4.26, 1.0, 11.71], [4.11, 2.91, 11.71], [4.4, 7.12, 11.71], [1.56, 2.91, 11.71], [1.27, 7.12, 11.71], [2.84, 1.11, 12.98], [0.0, 0.9, 12.98], [5.67, 7.02, 13.13], [2.84, 3.01, 13.13], [2.84, 4.91, 13.28], [0.0, 5.12, 13.28], [0.0, 2.01, 14.55], [2.84, 0.0, 14.55], [4.26, 5.01, 14.55], [1.42, 5.01, 14.55], [1.27, 6.92, 14.55], [1.56, 3.11, 14.55], [4.4, 6.92, 14.55], [4.11, 3.11, 14.55], [5.67, 5.12, 15.82], [2.84, 4.91, 15.82], [2.84, 3.01, 15.97], [5.67, 7.02, 15.97], [0.0, 0.9, 16.11], [2.84, 1.11, 16.11], [2.84, 6.02, 17.39], [5.67, 4.01, 17.39], [1.42, 1.0, 17.39], [4.26, 1.0, 17.39], [4.11, 2.91, 17.39], [4.4, 7.12, 17.39], [1.56, 2.91, 17.39], [1.27, 7.12, 17.39], [2.84, 1.11, 18.66], [5.67, 0.9, 18.66], [0.0, 7.02, 18.8], [2.84, 3.01, 18.8], [2.84, 4.91, 18.95], [5.67, 5.12, 18.95], [5.67, 2.01, 20.22], [2.84, 0.0, 20.22], [4.26, 5.01, 20.22], [1.42, 5.01, 20.22], [1.27, 6.92, 20.22], [1.56, 3.11, 20.22], [4.4, 6.92, 20.22], [4.11, 3.11, 20.22], [0.0, 5.12, 21.49], [2.84, 4.91, 21.49], [2.84, 3.01, 21.64], [0.0, 7.02, 21.64], [5.67, 0.9, 21.79], [2.84, 1.11, 21.79], [2.84, 6.02, 23.06], [0.0, 4.01, 23.06], [1.42, 1.0, 23.06], [4.26, 1.0, 23.06], [4.11, 2.91, 23.06], [4.4, 7.12, 23.06], [1.56, 2.91, 23.06], [1.27, 7.12, 23.06], [2.84, 1.11, 24.33], [0.0, 0.9, 24.33], [0.0, 7.02, 24.48], [2.84, 3.01, 24.48], [2.84, 4.91, 24.62], [0.0, 5.12, 24.62], [0.0, 2.0, 25.91], [2.83, -0.01, 25.89], [4.26, 5.01, 25.89], [1.41, 5.01, 25.89], [1.26, 6.92, 25.91], [1.57, 3.11, 25.88], [4.39, 6.92, 25.9], [4.12, 3.11, 25.89], [-0.0, 5.14, 27.17], [2.84, 4.89, 27.11], [2.83, 3.01, 27.29], [-0.02, 7.03, 27.36], [-0.01, 0.9, 27.48], [2.85, 1.11, 27.47], [2.76, 6.14, 28.53], [0.04, 4.19, 28.84], [1.38, 1.0, 28.73], [4.29, 1.02, 28.75], [4.19, 2.95, 28.72], [4.35, 7.16, 28.77], [1.45, 2.9, 28.58], [1.27, 7.17, 28.7], [2.86, 1.15, 29.93], [2.83, 3.15, 29.93], [3.01, 5.04, 30.05], [3.91, 1.15, 48.5], [3.9, 4.78, 48.5], [2.16, 6.97, 48.22], [4.86, 2.96, 47.78], [2.04, 5.01, 47.73], [2.04, 0.91, 47.72], [4.41, 6.98, 47.7], [1.47, 2.96, 47.44], [0.2, 0.39, 46.65], [0.2, 5.53, 46.65], [2.93, 0.49, 45.98], [2.92, 5.42, 45.98], [4.34, 2.96, 45.7], [1.48, 6.97, 45.2], [4.71, 4.99, 45.02], [4.71, 0.93, 45.02], [2.2, 2.96, 44.92], [5.0, 6.97, 44.33], [0.73, 1.55, 43.99], [0.73, 4.37, 43.99], [3.57, 1.51, 43.37], [3.57, 4.42, 43.37], [2.15, 6.97, 43.03], [5.02, 2.96, 42.45], [1.83, 4.97, 42.34], [1.83, 0.96, 42.34], [4.32, 6.97, 42.23], [1.51, 2.96, 41.64], [0.1, 0.41, 41.31], [0.1, 5.52, 41.31], [2.93, 0.41, 40.67], [2.93, 5.52, 40.67], [4.35, 2.96, 40.33], [1.48, 6.97, 39.75], [4.67, 4.97, 39.64], [4.67, 0.96, 39.64], [2.18, 2.96, 39.53], [4.99, 6.97, 38.94], [0.73, 1.51, 38.61], [0.73, 4.42, 38.61], [3.57, 1.51, 37.97], [3.57, 4.42, 37.97], [2.15, 6.97, 37.63], [5.02, 2.96, 37.05], [1.83, 4.97, 36.94], [1.83, 0.96, 36.94], [4.32, 6.97, 36.82], [1.51, 2.96, 36.24], [0.1, 0.41, 35.91], [0.1, 5.52, 35.91], [2.93, 0.36, 35.28], [2.95, 5.57, 35.3], [4.36, 2.95, 34.93], [1.45, 6.95, 34.38], [4.65, 5.0, 34.26], [4.63, 0.88, 34.22], [2.22, 2.95, 34.09], [5.05, 6.96, 33.37], [0.69, 1.48, 33.23], [0.76, 4.49, 33.36], [3.52, 1.53, 32.64], [3.57, 4.4, 32.66], [2.23, 7.0, 32.13], [5.11, 2.96, 31.82], [1.8, 5.05, 31.68], [1.81, 0.91, 31.62], [4.46, 6.75, 31.1], [1.67, 3.0, 31.33], [5.67, 0.97, 30.26], [5.67, 4.98, 30.63]], "largest_force_eV_per_A": 0.226}, "notes_on_the_results": {"warnings": ["Alone, the slab of Co₃O₄ has states deep in its gap, as a face that isn't fully reconstructed does. Its bare levels, the dipole and the work may therefore be far from a real surface's, and so may the line-up where the crystals hardly bond.", "Relaxation hadn't settled in the joined cell (0.23 eV/Å)."]}, "run_times": ["structure search with the learned potential PET-MAD and D3 (182 atoms): 264 s on 16 vCPUs (Intel Xeon).", "r²SCAN+rVV10 potentials and edges of a bulk crystal in our DFT code, 2 runs (14 to 20 atoms): 13 to 15 s each on 16 vCPUs (AMD EPYC).", "HSE06 band edges of a bulk crystal in our DFT code (14 atoms): 31 s on 16 vCPUs (AMD EPYC).", "HSE06 band edges of a bulk crystal in our DFT code (20 atoms): 14 s on 60 vCPUs (AMD EPYC).", "r²SCAN+rVV10 relaxation of a slab in our DFT code, 6 runs (70 to 182 atoms): 57 to 4,465 s each on 16 vCPUs (AMD EPYC, Intel Xeon).", "r²SCAN+rVV10 single point of a slab in our DFT code (182 atoms): 957 s on 60 vCPUs (AMD EPYC).", "r²SCAN+rVV10 single point of a slab in our DFT code, 2 runs (70 to 112 atoms): 34 to 987 s each on 16 vCPUs (AMD EPYC, Intel Xeon)."]}